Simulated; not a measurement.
{"subject": "Segregation of Cl to the Σ9 (221)[1-10] symmetric tilt boundary of Ir (fcc)", "series": ["Guests at the Σ9 (221)[1-10] symmetric tilt boundary of Ir (fcc), in which the guest changes", "Cl at the grain boundaries of Ir (fcc), in which the boundary changes", "Cl at the Σ9 (221)[1-10] symmetric tilt boundary of fcc metals, in which the host changes"], "method": "Plane-wave PAW r²SCAN, at a cutoff of 570 eV, with no spin–orbit coupling, zero-point energy or entropy. The periodic cell has 152 sites and one guest for every 0.89 nm² of the boundary, 9.8 Å from its images. Its size is fixed, and its second boundary, whose atoms are held, is 12.5 Å away. The learned potential PET-MAD proposed forms at the boundary from 56 starts. r²SCAN relaxed 7 of those forms, mostly the likeliest to be lowest. The perfect crystal, in a cell of 108 sites, was searched likewise. The starts had the guest both on sites and in holes, and an atom that it replaces goes to the perfect crystal. A guest beside a vacancy wasn't tried, and a large one may lie lower there. Relaxations ran to 0.015 eV/Å, looser than the program's default, on 4 k-points with a Gaussian smearing of 0.25 eV. Each energy is a single point on 28 k-points, at a smearing of 0.15 eV, with a search for lower electronic states, extrapolated to no smearing. In those the program solves a few k-points and interpolates to the rest, which isn't its default, and the search's trials take a coarser mesh. The other cells' meshes are about as dense. The other methods are such single points on r²SCAN's lowest structures, scaled to their own volume of Ir: PBEsol (390 eV, lengths × 0.9959) and RPBE (390 eV, lengths × 1.011). Neighbours are an element's atoms up to 1.25 times as far as its nearest. A segregation energy is a form's energy less that of the guest's lowest form in the perfect crystal, so a negative one means that the boundary binds it. Whether the guest would dissolve or precipitate isn't tested.", "known_errors": "In our tests on 14 cases in metals, twice the area moved the lowest segregation energy by 0.04 eV on average (6% of the mean size, and at most 0.20 eV), and the change in the work of separation by 0.05 eV on average (5% of the mean size, and at most 0.39 eV). Harder searches on other potentials found a form over 0.05 eV lower, in the bulk or at the boundary, in none of 40 random cases, and on the faces in 1 of 40.", "lab_check": "This sort missed its lab check, of segregation energies in metals. Differences between guests' enthalpies in one metal were off by 0.43 eV, or 139% of their measured size. The median of three of our higher-energy boundaries stood for a polycrystal. Ours is the lowest site's energy at 0 K, while a measurement is made hot, and averages over many sites.", "clean_boundary": {"method": "r²SCAN", "crystal": "fcc", "sigma": 9, "disorientation_deg": 38.94, "energy_J_m2": 1.286, "excess_volume_A": 0.3, "work_of_separation_J_m2": 4.45, "roomiest_hole_radius_A": 2.12, "roomiest_hole_radius_in_the_bulk_A": 1.92, "repeat_in_coincidence_cells": 1, "found_by": "A search of 1,811 trials on interatomic potentials, ranked by the learned PET-MAD, varied the grains' slide, the boundary's number of atoms and its repeat, at the crystal's composition. r²SCAN relaxed the lowest candidates, and this is the lowest of those that ended soundly, or the simplest that ties with it."}, "in_the_perfect_crystal": [{"form": "in place of Ir", "r²SCAN": {"site_without_the_guest": {"neighbours": "12 Ir at a mean 2.72 Å", "Voronoi_volume_A3": 14.2}, "guest_off_that_site_A": 0.6, "guest_to_neighbours_A": {"Ir": [2.34, 2.34, 2.34, 2.84, 2.84, 2.84, 2.84, 2.84, 2.84]}, "guest_Voronoi_volume_A3": 14.7, "largest_move_of_the_host_A": 0.09, "guest_Bader_charge_e": -0.31}}], "at_the_boundary": [{"form": "in place of Ir, 0.5 Å from the plane (the roomiest site)", "such_places_per_nm2": 9.02, "r²SCAN": {"site_without_the_guest": {"neighbours": "10 Ir at a mean 2.68 Å", "Voronoi_volume_A3": 15.4}, "guest_off_that_site_A": 0.69, "guest_to_neighbours_A": {"Ir": [2.37, 2.41, 2.41, 2.79, 2.88, 2.89]}, "guest_Voronoi_volume_A3": 16.5, "largest_move_of_the_host_A": 0.09, "guest_Bader_charge_e": -0.34, "segregation_energy_eV": -1.86}}, {"form": "in place of Ir, 0.7 Å from the plane", "such_places_per_nm2": 9.02, "r²SCAN": {"site_without_the_guest": {"neighbours": "10 Ir at a mean 2.67 Å", "Voronoi_volume_A3": 14.9}, "guest_off_that_site_A": 0.77, "guest_to_neighbours_A": {"Ir": [2.26, 2.34, 2.34]}, "guest_Voronoi_volume_A3": 16.1, "largest_move_of_the_host_A": 0.09, "guest_Bader_charge_e": -0.34, "segregation_energy_eV": -1.49}}, {"form": "in place of Ir, 1.1 Å from the plane", "such_places_per_nm2": 9.02, "r²SCAN": {"site_without_the_guest": {"neighbours": "11 Ir at a mean 2.72 Å", "Voronoi_volume_A3": 15.1}, "guest_off_that_site_A": 1.02, "guest_to_neighbours_A": {"Ir": [2.4, 2.4, 2.47, 2.59, 2.59, 2.98, 2.99, 2.99]}, "guest_Voronoi_volume_A3": 16.3, "largest_move_of_the_host_A": 0.12, "guest_Bader_charge_e": -0.35, "segregation_energy_eV": -1.4}}, {"form": "in place of Ir, 1.6 Å from the plane", "such_places_per_nm2": 9.02, "r²SCAN": {"site_without_the_guest": {"neighbours": "11 Ir at a mean 2.71 Å", "Voronoi_volume_A3": 15.1}, "guest_off_that_site_A": 0.82, "guest_to_neighbours_A": {"Ir": [2.42, 2.42, 2.49, 2.49, 2.94, 2.94]}, "guest_Voronoi_volume_A3": 16.2, "largest_move_of_the_host_A": 0.1, "guest_Bader_charge_e": -0.36, "segregation_energy_eV": -1.36}}, {"form": "in place of Ir, 3.0 Å from the plane (the tightest site)", "such_places_per_nm2": 9.02, "r²SCAN": {"site_without_the_guest": {"neighbours": "12 Ir at a mean 2.71 Å", "Voronoi_volume_A3": 14.0}, "guest_off_that_site_A": 0.56, "guest_to_neighbours_A": {"Ir": [2.28, 2.36, 2.37, 2.78, 2.79, 2.83, 2.83, 2.84, 2.85]}, "guest_Voronoi_volume_A3": 14.4, "largest_move_of_the_host_A": 0.09, "guest_Bader_charge_e": -0.32, "segregation_energy_eV": -0.3}}, {"form": "in place of Ir, 3.7 Å from the plane", "such_places_per_nm2": 9.02, "r²SCAN": {"site_without_the_guest": {"neighbours": "12 Ir at a mean 2.72 Å", "Voronoi_volume_A3": 14.2}, "guest_off_that_site_A": 0.51, "guest_to_neighbours_A": {"Ir": [2.35, 2.4, 2.41, 2.75, 2.76, 2.83, 2.84, 2.87, 2.87]}, "guest_Voronoi_volume_A3": 14.9, "largest_move_of_the_host_A": 0.08, "guest_Bader_charge_e": -0.32, "segregation_energy_eV": -0.25}}], "lowest_form": {"segregation_energy_eV": {"r²SCAN": -1.86, "PBEsol": -1.79, "RPBE": -1.7}, "agreement": "The methods agree on the sign. In r²SCAN, PBEsol and RPBE the boundary binds the guest. They span 0.16 eV, or 9% of the largest."}, "cohesion": {"method": "The cell is parted at the weakest cut that was found for the clean boundary (others may be as weak) by 13 Å of vacuum, with a dipole correction, and relaxed. The change in the work of separation is the guest's energy on the faces less that in its lowest form at the boundary (Rice and Wang's measure), so a positive one strengthens it and a negative one embrittles it. This is ideal brittle parting, with no plasticity, and it matters only as far as the guest gathers there. r²SCAN relaxed 4 of the potential's forms on the faces.", "lab_check": "This sort passed its lab check, of the sign of a guest's effect on cohesion in metals. Most of those measurements are loose, and the size of the change is unchecked.", "with_the_guest_in_its_lowest_form_on_or_just_under_either_face": {"form": "added, 1.9 Å beyond the outermost plane of a face", "r²SCAN": {"guest_to_neighbours_A": {"Ir": [2.38, 2.38]}, "largest_move_of_the_host_A": 0.07, "guest_Bader_charge_e": -0.39, "change_in_work_function_eV": 0.15, "segregation_energy_eV": -6.83}, "change_in_work_of_separation_eV_per_guest": {"r²SCAN": -4.97, "PBEsol": -4.78, "RPBE": -4.84}, "at_this_coverage": {"r²SCAN": {"J_m2": -0.9, "percent_of_the_clean_work": -20.2}}, "agreement": "The methods agree on the sign. In r²SCAN, PBEsol and RPBE it lowers the work of separation of the boundary. They span 0.19 eV, or 4% of the largest."}, "with_the_guest_left_where_that_cut_finds_it": {"form": "1.8 Å beyond the outermost plane of a face, with one Ir site left empty 2.8 Å away", "r²SCAN": {"site_without_the_guest": {"neighbours": "9 Ir at a mean 2.68 Å"}, "guest_off_that_site_A": 2.83, "guest_to_neighbours_A": {"Ir": [2.35, 2.35]}, "largest_move_of_the_host_A": 0.09, "guest_Bader_charge_e": -0.4, "change_in_work_function_eV": -0.01, "segregation_energy_eV": -5.79}, "change_in_work_of_separation_eV_per_guest": {"r²SCAN": -3.93, "PBEsol": -3.54, "RPBE": -3.87}, "at_this_coverage": {"r²SCAN": {"J_m2": -0.71, "percent_of_the_clean_work": -16.0}}, "agreement": "The methods agree on the sign. In r²SCAN, PBEsol and RPBE it lowers the work of this parting, which isn't the easiest. They span 0.39 eV, or 10% of the largest."}}, "structure": {"about": "The lowest form at the boundary, relaxed in r²SCAN, in Å, from the guest outwards. The boundary is normal to z.", "cell": [[5.438, 8.156, 0.0], [-5.438, 8.156, 0.0], [0.0, 0.0, 24.958]], "atoms": "Cl 0.00 0.00 0.00; Ir 0.00 -2.13 1.03; Ir 1.39 1.97 -0.05; Ir -1.39 1.97 -0.05; Ir -0.01 1.57 2.31; Ir 2.78 -0.26 -0.69; Ir -2.80 -0.26 -0.69; Ir 1.37 1.11 -2.58; Ir -1.37 1.11 -2.58; Ir 1.37 -2.58 -1.21; Ir -1.38 -2.58 -1.22; Ir 1.36 -0.70 2.94; Ir -1.37 -0.70 2.94; Ir -0.01 -1.18 -3.15; Ir 2.71 -2.11 1.05; Ir -2.71 -2.12 1.05; Ir 2.72 1.53 2.25; Ir 0.00 3.34 -1.91; Ir -2.73 1.53 2.25; Ir 2.69 -1.17 -3.16; Ir -2.70 -1.17 -3.16; Ir 1.36 3.87 1.67; Ir -1.37 3.87 1.67; Ir 4.08 1.95 -0.04; Ir -4.09 1.95 -0.04; Ir 0.00 -2.97 3.58; Ir 2.71 3.36 -1.89; Ir -2.71 3.36 -1.89; Ir 1.35 -4.30 1.67; Ir -1.36 -4.30 1.67; Ir 0.00 0.66 4.83; Ir 4.08 1.11 -2.57; Ir -4.09 1.11 -2.57; Ir 4.07 -0.70 2.91; Ir -4.08 -0.70 2.91; Ir 0.00 2.45 -4.47; Ir 0.00 -4.79 -1.90; Ir 1.35 0.17 -5.09; Ir -1.36 0.17 -5.09; Ir 1.36 -3.43 -3.79; Ir -1.36 -3.43 -3.79; Ir 1.36 2.92 4.20; Ir -1.37 2.92 4.20; Ir 2.71 -2.96 3.57; Ir -2.72 -2.96 3.57; Ir 2.72 0.66 4.82; Ir -2.73 0.66 4.82; Ir 2.72 2.46 -4.48; Ir -2.73 2.46 -4.48; Ir 1.36 5.58 -1.22; Ir -1.37 5.58 -1.22; Ir 1.36 -1.61 5.50; Ir -1.37 -1.61 5.50; Ir 0.00 -2.07 -5.74; Ir 0.00 6.04 1.05; Ir 1.36 4.73 -3.80; Ir -1.36 4.73 -3.80; Ir 0.00 5.19 3.56; Ir 4.07 0.17 -5.10; Ir -4.08 0.18 -5.10; Ir 2.71 -2.07 -5.73; Ir -2.72 -2.07 -5.73; Ir 1.35 -5.24 4.20; Ir -1.36 -5.24 4.20; Ir 0.00 -6.63 2.23; Ir 4.08 -1.61 5.49; Ir -4.08 -1.61 5.48; Ir 0.00 1.56 -7.00; Ir 1.36 2.02 6.76; Ir -1.36 2.02 6.75; Ir 0.00 -5.69 -4.48; Ir 0.00 -3.89 6.11; Ir 0.00 -0.23 7.39; Ir 0.00 4.27 6.12; Ir 1.36 3.84 -6.37; Ir -1.36 3.84 -6.37; Ir 2.71 1.56 -7.00; Ir 0.00 6.98 -3.18; Ir -2.72 1.56 -7.00; Ir 2.71 -3.89 6.12; Ir -2.72 -3.89 6.12; Ir 1.36 -4.32 -6.36; Ir -1.37 -4.32 -6.36; Ir 1.36 -0.71 -7.67; Ir -1.36 -0.71 -7.67; Ir 2.72 -0.23 7.39; Ir -2.72 -0.23 7.39; Ir 0.00 7.94 -0.66; Ir 4.07 2.02 6.75; Ir -4.08 2.02 6.75; Ir 0.00 6.09 -5.73; Ir 1.35 -2.51 8.02; Ir -1.36 -2.51 8.02; Ir 4.07 -0.71 -7.67; Ir -4.08 -0.71 -7.67; Ir 0.00 -2.96 -8.28; Ir 0.00 -7.50 4.82; Ir 2.71 -2.96 -8.30; Ir -2.72 -2.96 -8.30; Ir 0.00 3.37 8.69; Ir 1.36 1.12 9.31; Ir 1.36 2.92 -8.92; Ir -1.36 1.12 9.31; Ir -1.36 2.92 -8.92; Ir 0.00 0.65 -9.57; Ir 0.00 -6.60 -7.00; Ir 2.72 3.37 8.69; Ir -2.72 3.38 8.69; Ir 0.00 5.19 -8.29; Ir 1.36 5.64 8.01; Ir -1.36 5.64 8.02; Ir 0.00 -4.78 8.69; Ir 2.71 0.65 -9.57; Ir -2.72 0.65 -9.57; Ir 0.00 -1.16 9.94; Ir 4.08 1.12 9.31; Ir -4.08 1.12 9.31; Ir 2.72 -1.16 9.94; Ir -2.72 -1.16 9.94; Ir 1.35 -5.24 -8.91; Ir -1.36 -5.24 -8.91; Ir 1.36 -1.57 -10.25; Ir -1.36 -1.57 -10.25; Ir 0.00 7.93 7.39; Ir 4.07 -1.57 -10.25; Ir -4.08 -1.57 -10.25; Ir 1.36 -3.42 10.59; Ir -1.36 -3.42 10.59; Ir 0.00 -3.90 -10.80; Ir 0.00 2.51 11.27; Ir 0.00 4.25 -10.80; Ir 1.36 4.74 10.59; Ir -1.36 4.74 10.59; Ir 1.36 2.07 -11.42; Ir -1.36 2.07 -11.42; Ir 2.72 -3.90 -10.80; Ir -2.72 -3.90 -10.80; Ir 2.72 2.51 11.27; Ir -2.72 2.51 11.27; Ir 1.36 0.17 11.82; Ir -1.36 0.17 11.82; Ir 0.00 7.00 9.93; Ir 0.00 -7.51 -9.57; Ir 4.07 0.17 11.82; Ir -4.08 0.17 11.82; Ir 0.00 -5.65 11.27; Ir 0.00 -2.01 12.44; Ir 2.72 -2.01 12.44; Ir -2.72 -2.01 12.44; Ir 1.36 -6.08 -11.42; Ir -1.36 -6.08 -11.42; Ir 0.00 6.15 12.44"}, "run_times": ["relaxations with the learned potential PET-MAD, which propose the guest's sites, 3 runs (108 to 152 atoms): 163 to 223 s each on 16 vCPUs (AMD EPYC).", "r²SCAN relaxation, 3 runs (108 to 109 atoms): 135 to 346 s each on 8 vCPUs (AMD EPYC).", "r²SCAN single point, with a search for lower electronic states, in the DFT code, 2 runs (108 to 152 atoms): 302 to 891 s each on 16 vCPUs (AMD EPYC).", "r²SCAN single point, with a search for lower electronic states, in the DFT code (108 atoms): 48 s on one H100.", "PBEsol stresses of the perfect crystal, for its lattice, in the DFT code (1 atoms): 5 s on 16 vCPUs (AMD EPYC).", "PBEsol single point, with a search for lower electronic states, in the DFT code, 7 runs (108 to 153 atoms): 19 to 34 s each on one H200.", "RPBE stresses of the perfect crystal, for its lattice, in the DFT code (1 atoms): 5 s on 16 vCPUs (AMD EPYC).", "RPBE single point, with a search for lower electronic states, in the DFT code (108 atoms): 19 s on one H100.", "RPBE single point, with a search for lower electronic states, in the DFT code, 6 runs (108 to 153 atoms): 21 to 39 s each on one H200.", "r²SCAN relaxation, 9 runs (152 to 153 atoms): 13 to 19 s each on one H200.", "r²SCAN relaxation, 7 runs (152 to 153 atoms): 306 to 1,310 s each on 16 vCPUs (AMD EPYC, Intel Xeon).", "r²SCAN single point, with a search for lower electronic states, in the DFT code, 9 runs (152 to 153 atoms): 48 to 83 s each on one H200."]}